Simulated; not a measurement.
{"property": "binding of a point defect to a dislocation", "host": "Al", "host_structure": "fcc", "dislocation": "1/2⟨110⟩ edge dislocation", "burgers_vector": "1/2⟨110⟩, 2.84 Å long", "line": "⟨112⟩", "glide_plane": "{111}", "defect": "Ga in place of Al", "series": ["Substitutes for Al, and its vacancy, at the 1/2⟨110⟩ edge dislocation in Al, by defect", "Ga in place of Al at the dislocations of Al, by dislocation", "Substitutional Ga at the 1/2⟨110⟩ edge dislocation in fcc elements, by host"], "definition": "The defect's energy in the perfect crystal less that at its best place found at the core, each over the same cell without it, so that a positive value means attraction. The defect is defined by the atoms added and removed, and may take any shape.", "cell": "A periodic cell of 744 atoms, 9.8 Å long along the line, has two straight dislocations of opposite sign. Each lies 25 Å from the nearest other, and the cell was strained to cancel its mean normal stresses across the line, which leaves shear stresses of up to 0.4 GPa. Like dislocations repeat every 44 Å on a glide plane, which makes a split or spread core narrower than a lone one. One dislocation takes the defect.", "method": "Plane-wave PAW DFT in our DFT code, at 0 K, with no vibrations or spin–orbit coupling. Every run has a cutoff of 330 eV (the middle of its fade, and below the program's default for many elements) and Gaussian smearing of 0.25 eV. PBEsol relaxed the structures, at its own lattice. The values in r²SCAN and RPBE are single points on those, scaled to each one's own volume. Each supercell's energy follows our DFT code's search for lower electronic states, magnetic ones included. The reference is a perfect supercell of 288 atoms with the same length along the line. Forces are under 0.02 eV/Å, with the atoms over 11 Å across the line from the defect held, on a 1×1×2 k-mesh that is shifted by a quarter step. Half-shifted meshes of 2×2×7 and 3×3×7 in the two cells, run from the same moments with no new search, change PBEsol's binding by +0.00 eV, which is added to each method's value. They also decide between places within 0.08 eV.", "search": "At the core the learned potential PET-MAD made 45 relaxations, from unlike sites and from random leaps. DFT relaxed 6 structures: the lowest of those and some sites picked for their strain or bonding. The perfect crystal was searched likewise, with 1 in DFT.", "known_errors": "This kind of calculation narrowly missed its check against measurements. r²SCAN gave 9 of 13 bindings within a factor of 1.5 (median error 18%), while H in Al, N in Fe, O in Ta and Ag in Al were 36 to 70% too weak. Differences between like cases had 13 of 16 signs right, but a median error of 53%, where 50% was allowed. That covers only the hosts Al, Fe, Ni, Cu, Ag, Ta and W. In a test with embedded-atom potentials, this cell bound a vacancy 16% more strongly in Al and 26% more strongly in Cu than a cell over twice as wide. In 5 DFT repeats, a line at least half as long again changed the binding by 0.015 eV (3%) on average. In 11 random cases, a search twice as wide and from another seed changed none by over 0.03 eV (3%). On nine bindings in Al, Cu, Mo and W, eight of them in smaller cells, r²SCAN in VASP differed by 0.012 eV (2%) on average, and by at most 0.035 eV (9%). On 27 in Al, Nb and Ta it differed by 0.029 eV (4%) on average, and most for Fe, whose moments differed too: by 0.12 eV (14%) in Ta, and by 0.23 eV in Nb, where our DFT code found no binding. In 58 tests of r²SCAN, PBEsol and RPBE on small cells, these settings gave forces within 0.5% of those at 600 eV with the default cores.", "binding_energy_eV": {"PBEsol": 0.09, "r²SCAN": 0.1, "RPBE": 0.11}, "agreement": "All find attraction. They span 0.02 eV, or 20% of their mean size.", "by_place": {"about": "PBEsol's binding at each unlike place that it relaxed, on the relaxations' mesh, plus the finer meshes' change of the best place's binding. So the other rows can be 0.1 eV off.", "columns": ["x from the core's middle (Å)", "y", "the clean site's volume (% over the crystal's)", "nearest atoms", "binding (eV)"], "rows": [[-0.9, 1.4, 7.5, "12 Al at 2.73–3.21 Å", 0.09], [-2.5, 1.4, 8.0, "12 Al at 2.73–3.19 Å", 0.08], [-2.1, -1.0, -1.7, "11 Al at 2.66–2.96 Å", 0.07], [4.6, -1.0, -1.9, "11 Al at 2.66–2.92 Å", 0.06], [3.3, -3.4, -2.4, "12 Al at 2.72–2.96 Å", 0.0], [3.4, -12.7, 0.0, "12 Al at 2.83–2.87 Å", 0.0, "between the dislocations"]]}, "structures_in_PBEsol": {"about": "Of the main states. Atoms are given in Å from the guest, with z along the line, and at the core y normal to {111}. The crystal's nearest neighbours are 2.84 Å apart. A Löwdin charge depends on its basis, and suits only a comparison of the two places.", "clean_core": {"atoms_unlike_the_crystal's_by_common_neighbour_analysis_in_4.92_ang_of_line": {"hcp": 7, "other": 8}}, "at_the_core": {"ang_from_the_core's_middle": 1.7, "side": "away from the extra half-plane (stretched)", "clean_site's_Voronoi_volume_percent_over_the_crystal's": 7.5, "nearest_atoms": "12 Al at 2.73–3.21 Å", "ang_off_its_site": 0.02, "host_atoms_that_moved_over_0.3_bonds": 0, "Lowdin_charge_e": -0.22, "moment_added_to_the_cell_muB": 0.0, "atoms": ["Ga 0.00 0.00 0.00", "Al 0.11 -2.36 -1.37", "Al -1.54 2.22 0.62", "Al 1.57 2.20 0.64", "Al 0.01 2.22 -1.84", "Al -1.60 -0.01 2.41", "Al -1.22 -2.40 1.11", "Al 1.59 -0.02 -2.46", "Al 1.58 -0.03 2.48", "Al -1.60 -0.01 -2.51", "Al 1.45 -2.40 1.09", "Al 3.17 -0.03 -0.04", "Al -3.21 0.02 -0.14", "Al -2.56 -2.39 -1.29", "Al 0.01 2.21 3.09", "Al 2.78 -2.41 -1.34", "Al 3.10 2.23 -1.83", "Al -3.05 2.28 -1.86"]}, "in_the_perfect_crystal": {"nearest_atoms": "12 Al at 2.85 Å", "ang_off_its_site": 0.0, "host_atoms_that_moved_over_0.3_bonds": 0, "Lowdin_charge_e": -0.24, "moment_added_to_the_cell_muB": 0.0, "atoms": ["Ga 0.00 0.00 0.00", "Al -1.42 2.32 0.82", "Al 1.42 -2.32 -0.82", "Al -1.42 0.00 2.46", "Al 0.00 2.32 -1.64", "Al 1.42 0.00 -2.46", "Al 0.00 -2.32 1.64", "Al -1.42 0.00 -2.47", "Al 1.42 0.00 2.47", "Al -1.42 -2.32 -0.82", "Al 1.43 2.32 0.82", "Al -2.85 0.00 0.00", "Al 2.85 0.00 0.00", "Al 0.00 -2.32 -3.27", "Al 0.00 2.32 3.27", "Al -2.84 -2.32 1.64", "Al -2.84 2.32 -1.64", "Al 2.84 2.32 -1.64", "Al 2.84 -2.32 1.64"]}}, "run_times": ["PBEsol relaxation of the host alone in the dipole's cell, with a search for lower electronic states, in our DFT code (744 atoms): 41 s on one H100.", "a search of a defect's sites and shapes, with the learned potential PET-MAD, 2 runs (288 to 744 atoms): 97 to 169 s each on 16 vCPUs (AMD EPYC).", "PBEsol relaxation of the defect in the dipole's cell, with a search for lower electronic states, in our DFT code, 6 runs (744 atoms): 44 to 45 s each on one H100.", "PBEsol single point of the host alone in the dipole's cell, on a finer mesh, in our DFT code (744 atoms): 31 s on one H100.", "PBEsol single point of the defect in the dipole's cell, on a finer mesh, in our DFT code, 3 runs (744 atoms): 34 s each on one H100.", "r²SCAN single point of the defect in the dipole's cell, with a search for lower electronic states, in our DFT code (744 atoms): 50 s on one H100.", "r²SCAN single point of the host alone in the dipole's cell, with a search for lower electronic states, in our DFT code (744 atoms): 47 s on one H100.", "RPBE single point of the defect in the dipole's cell, with a search for lower electronic states, in our DFT code (744 atoms): 35 s on one H100.", "RPBE single point of the host alone in the dipole's cell, with a search for lower electronic states, in our DFT code (744 atoms): 30 s on one H200.", "PBEsol relaxation of the host alone in the perfect supercell, with a search for lower electronic states, in our DFT code (288 atoms): 209 s on 8 vCPUs (AMD EPYC).", "PBEsol relaxation of the defect in the perfect supercell, with a search for lower electronic states, in our DFT code (288 atoms): 299 s on 8 vCPUs (AMD EPYC).", "PBEsol single point of the host alone in the perfect supercell, on a finer mesh, in our DFT code (288 atoms): 161 s on 32 vCPUs (AMD EPYC).", "PBEsol single point of the defect in the perfect supercell, on a finer mesh, in our DFT code (288 atoms): 466 s on 32 vCPUs (Intel Xeon).", "r²SCAN single point of the defect in the perfect supercell, with a search for lower electronic states, in our DFT code (288 atoms): 397 s on 8 vCPUs (AMD EPYC).", "r²SCAN single point of the host alone in the perfect supercell, with a search for lower electronic states, in our DFT code (288 atoms): 309 s on 8 vCPUs (AMD EPYC).", "RPBE single point of the defect in the perfect supercell, with a search for lower electronic states, in our DFT code (288 atoms): 294 s on 8 vCPUs (AMD EPYC).", "RPBE single point of the host alone in the perfect supercell, with a search for lower electronic states, in our DFT code (288 atoms): 231 s on 8 vCPUs (AMD EPYC)."]}